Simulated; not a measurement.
{"formula": "Sr2Ir3O9", "space_group": "I23", "property": "Bader charges", "method": {"name": "r²SCAN, with Bader's analysis of the density", "program": "our DFT code", "known_error": "In our tests on over 100 crystals, our DFT code's and VASP's mean charges of an element differed by 0.01 e in the median, and by about 0.3 e at most, in perchlorates, where our DFT code's match a calculation with all the electrons."}, "notes": ["Sites are numbered by element in the order of the structure's list, and are given only where an element's atoms differ by 0.05 e or more.", "A Bader charge is not an oxidation state: in a salt it's usually smaller, and in an alloy it also counts how the atoms share the space.", "Our own script averages the atoms' charges, and gives any maximum of the density on a bond between two like atoms of a non-metal or metalloid to those atoms.", "Electrons between the atoms, as in an electride, count as an atom's unless the density has a maximum there.", "The values leave out spin–orbit coupling.", "The remaining notes are on the crystal's structure and ground state.", "Without a U, r²SCAN can turn an insulating oxide or halide with moments into a metal.", "r²SCAN can give a metal moments that are too large, or that the real one lacks, and can choose the wrong order."], "structure": {"cell": {"a": 9.167}, "sites": [["Sr", "8c", 0.1963, 0.1963, 0.1963], ["Ir", "12e", 0.3634, 0.5, 0], ["O", "12d", 0.3316, 0, 0], ["O", "24f", 0.0179, 0.3472, 0.7148]], "relaxed_in": "r²SCAN", "starting_structure": "a guess, made by putting other elements into another crystal's structure, and relaxing or resizing it with learned potentials"}, "values": {"mean_charges_e": {"Sr": 1.68, "Ir": 1.91, "O": -1.01}, "charges_of_unlike_sites_e": {"O1": -0.96, "O2": -1.03}, "mean_basin_volumes_Å3": {"Sr": 17.6, "Ir": 11.0, "O": 13.0}}, "ground_state": {"method": "r²SCAN", "program": "our DFT code", "energy_above_hull_meV_per_atom": 12, "magnetic_order": "ferromagnetic"}, "notes_on_the_results": {"notes": ["The basins leave out 4% of the cell, where the density is under 0.001 electrons per bohr³.", "The remaining notes are on the crystal's structure and ground state.", "Spin–orbit coupling takes the ground state's density of states at the Fermi level from 0.13 to 0.41 per eV per atom.", "Spin–orbit coupling takes the ground state's largest spin moment from 0.29 to 0.16 μB."]}, "run_times": {"this_property": ["Our DFT code, r²SCAN single point with Bader charges (28 atoms, 256 k-points, spin-polarised): 59 s on 16 vCPUs (AMD EPYC)."]}}